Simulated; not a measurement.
{"film": "amorphous In–Ga–Zn oxide (In:Ga:Zn = 10:1:1)", "defect": "one Cl in place of an O", "series": "Cl atoms in place of O in amorphous In–Ga–Zn oxide (In:Ga:Zn = 10:1:1), from site to site", "method": "Plane-wave PAW DFT in our DFT code, at the one k-point (¼, ¼, ¼) and at the film's own fixed lattice. r²SCAN found the structures, with the middle of a smooth cutoff at 330 eV in the searches and then at 540 eV. HSE06, DD-PBE0 and HISS are single points at those structures, at 510 eV. DD-PBE0 has 1/ε∞ = 0.25 of exact exchange, by the film's calculated ε∞, and HISS is a double range-separated hybrid. An even number of electrons was relaxed without spin, and then tested for a lower magnetic state in r²SCAN, but not in the hybrids. \"HSE06, relaxed\" is no single point, but has each structure converged again in HSE06. At each charge DFT relaxed starting structures about the site. Where a first round of those gave a form of the wanted sort, with an even number of electrons, a learned potential proposed more. The lowest form of that sort was taken, which needn't be the lowest in the cell. Where hops were searched, it then settled, step by step, into any lower minimum that it reaches with its charge kept, either over less than 0.2 eV or, if that minimum is no hop away, by a way no higher than its lowest hop. The film wasn't annealed about it. At +1 it's the ion Cl⁻ at the chosen O's site, or within 2.5 Å of it. At −1, r²SCAN searched for a form that traps two further electrons on metals, of which one lies within 4.2 Å of that site or of the ion. Where there is none, or the level (+1/−1) lies over the conduction edge, it's a shallow donor as far as this search shows, and any such trap is at most metastable. Its starts had the ion at or beside its site, so that form and level are for an ion that has had no time to diffuse away. Parting into a neutral vacancy and a distant ion is often lower, and is estimated apart, where both were calculated. That adds the vacancy's formation energy to that of the added ion that is its cell's lowest in r²SCAN, with no interaction or barrier. Charge 0 wasn't searched, since all three traps of one electron that we tested gave it to the band in a larger cell. A hop moves the defect by over 1.5 Å, or changes which anions are bonded to each other. It keeps its charge all the way, and in r²SCAN has a barrier back of at least 0.15 eV. Ways on which the charge leaves for a band weren't aimed at, and don't count. A move of under 2.5 Å counts only if the ion both loses a metal and gains one. Changing places with an O was hardly searched. A hop may only cross the void that it's in, and leaving that can take several times as much, so the lowest doesn't show how mobile it is. Its hops were aimed at places between the film's atoms. Most leave its own site vacant, though an O may move in. Those by way of a second vacancy, which may be far lower, weren't searched. A hop's barrier is r²SCAN's highest saddle over the start, with no zero-point energy or correction for images. Where it has several, those within 0.1 eV of that one were tested too, and some lower ones, as where its prefactor is large. Its rate adds the waiting time over any of them that lengthens the wait by a quarter or more in some method. An untested one may still be the slowest. A rate is along that one way, and counts no time in any minimum but the start. A hop's end may fall further. A single hop may be undone, so these aren't the activation energies of diffusion. Climbing-image nudged elastic bands (NEBs) ran towards the likeliest neighbouring minima. A saddle was sought at each hump, and any that converged was relaxed down both sides, until saddles, or NEBs with no hump, joined the two ends, or a few rounds had run. The lowest hops found are given, with each sort of end in turn. Rates are from harmonic transition-state theory with quantum modes and no thermal expansion, times Skodje and Truhlar's tunnelling factor for a parabolic barrier. A prefactor is one saddle's rate divided by exp(−barrier/kT), so it includes the zero-point energy, which the barrier leaves out. Every method's rate has r²SCAN's prefactor, in which any other mode within 15 cm⁻¹ of zero counts as 15. The modes are the whole cell's, at the lower cutoff. Structures and charges are r²SCAN's. A way that was still unjoined after a few rounds of NEBs was dropped, unless those put it under every joined hop, in which case more were run. In, Ga and Zn count as bonded to O, F or N within 2.65, 2.35 and 2.5 Å, and to Cl within 0.35 more. Two anions are bonded within 2.1 Å, or 2.3 with Cl. A metal's count of O leaves out an added O₂. Its bond to O is broken or made if it passes that length by 0.15 Å on both sides.", "film's_making": "The film is modelled by 7 cubic, periodic and stoichiometric cells of 177 atoms, with no surface and no hydrogen of their own. A learned potential cooled each from a melt, at 30 K/ps from 1,900 to 700 K, at no pressure. Most compositions were cooled more slowly, but those like this one then tend to crystallise. 1 more of this film's cells was dropped for beginning to crystallise. r²SCAN relaxed the cells to zero pressure, though a cube keeps a shear stress of about 1 GPa, and aged them: it put a vacancy (neutral, and +2) or a proton at each O, or a hydride beside each metal atom, relaxed, undid that and relaxed again, and kept any form that was over 0.04 eV lower with no O–O or metal–metal bond. A wider search can still find lower ones. A sputtered or ALD film isn't made so, and its structure may differ.", "known_errors": "At 14 sites of seven such defects in two compositions, r²SCAN's search was repeated with about twice the starts and paths. Two, of F and Cl in an O's place, found lower starts and hadn't ended. Of the others' 14 lowest barriers, eight stayed within 0.05 eV, and six fell, by 3 to 23%, so a lower hop is often missed. Converged again in cells four times as large, in r²SCAN at the lower cutoff, 13 barriers moved by 0.06 eV (root mean square; 4% of their mean), and one of them by about 20%. Another, which moves 26 atoms, didn't converge there. At the same structures, 94 r²SCAN barriers, none of them O₂'s, differed in VASP by 0.05 eV (root mean square; 4% of their mean), and the oxide ion's by 9%. Against the RPA at the same structures, 131 barriers of F, Cl, N₂ and the oxide ion differed by 8% in r²SCAN, 4% in HSE06, 5% in DD-PBE0 and 14% in HISS (root mean squares, over their mean of 1.3 eV). These defects' prefactors weren't tested, and nor was the harmonic approximation.", "lab_check": "We know of no measured barrier or rate that is surely this defect's, so these values are unchecked.", "cell": {"atoms": "In60 Ga6 Zn6 O105", "side_Å": 13.43, "film's_density_g/cm³": 6.57}, "site": "cell 7, site 116 (In3Ga), an O that was chosen at random, apart from its cell's others", "charges": [{"charge": "+1", "start": {"it_is": "a chloride ion", "its_anions": [{"atom": "Cl", "its_metals_(and_how_many_O_each_has)": "Ga at 2.41 Å (4 O), In at 2.63 Å (4 O), In at 2.77 Å (5 O)", "Bader_charge_e": -0.67}]}, "search": "18 relaxations at neighbouring places, 8 NEBs and 7 saddles, some of which may be the same", "hops": [{"hop": "Cl moves to another place", "its_move_Å": 1.78, "its_metals": {"kept": "In", "lost": "InGa", "gained": "In2"}, "from_its_site_at_the_start_and_the_end_Å": [0.9, 2.7], "an_O_ends_within_1_Å_of_where_it_was": false, "saddles_on_the_way": 1, "film's_change": {"furthest_move": "O by 2.19 Å", "move_over_0.5_Å": "2 O, 1 Cl and 2 In", "bonds_broken": "3 In–O and 1 Ga–O", "bonds_made": "2 In–O"}, "saddle": {"its_unstable_mode_moves_most": "O", "its_anions": [{"atom": "Cl", "its_metals_(and_how_many_O_each_has)": "In at 2.51 Å (5 O), In at 2.88 Å (5 O), In at 2.90 Å (5 O)", "Bader_charge_e": -0.65}], "moving_O's_metals": "Ga at 1.80 Å (4 O), In at 2.05 Å (5 O), In at 2.53 Å (5 O)", "atoms_within_3.5_Å_of_the_moving_O_xyz": "O 0.00 0.00 0.00; Ga -1.64 0.15 0.73; In 2.02 -0.29 0.11; In 0.20 2.50 0.33; O 1.47 1.87 -1.20; O -1.82 1.98 0.38; In 0.13 -1.84 -2.16; Cl 0.61 -2.33 1.60; O 2.14 -1.13 -1.83; O -0.20 0.01 -3.08; O -1.96 -0.32 2.45; O -3.19 -0.27 -0.30", "imaginary_wavenumber_cm⁻¹": 149}, "end": {"it_is": "a chloride ion", "its_anions": [{"atom": "Cl", "its_metals_(and_how_many_O_each_has)": "In at 2.61 Å (5 O), In at 2.72 Å (5 O), In at 2.78 Å (5 O)", "Bader_charge_e": -0.63}]}, "end_over_the_start_eV": {"r²SCAN": 0.49, "HSE06": 0.39, "DD-PBE0": 0.39, "HISS": 0.28}, "barrier_eV": {"r²SCAN": 0.9, "HSE06": 0.83, "DD-PBE0": 0.83, "HISS": 0.78, "HSE06, relaxed": 0.77}, "barrier's_range_across_methods": {"eV": 0.12, "percent_of_their_mean": 15}, "zero-point_change_eV": 0.0, "rates": {"100 °C": {"prefactor_THz": 59.0, "log10_of_the_rate_per_second": {"r²SCAN": 1.7, "HSE06": 2.5, "DD-PBE0": 2.5, "HISS": 3.3, "HSE06, relaxed": 3.4}, "range_in_decades": 1.7}, "250 °C": {"prefactor_THz": 68.0, "log10_of_the_rate_per_second": {"r²SCAN": 5.2, "HSE06": 5.8, "DD-PBE0": 5.8, "HISS": 6.3, "HSE06, relaxed": 6.4}, "range_in_decades": 1.2}, "400 °C": {"prefactor_THz": 73.0, "log10_of_the_rate_per_second": {"r²SCAN": 7.2, "HSE06": 7.6, "DD-PBE0": 7.6, "HISS": 8.0, "HSE06, relaxed": 8.1}, "range_in_decades": 0.9}}, "notes": ["At the end, relaxing in HSE06 led to another structure, with a move of 0.6 Å, so that has no value."]}], "barriers_of_the_other_hops_that_were_found,_in_r²SCAN_at_the_lower_cutoff_eV": [1.11], "notes": ["r²SCAN's search also met a minimum 0.79 eV under the start, with the defect 3.8 Å away and 3 of the atoms moved by over 0.5 Å."]}], "note_on_the_runs": "A run of rough relaxations has up to four, with the time of all and the steps of the longest.", "run_times": ["rough r²SCAN relaxations of a search, in our DFT code, 5 runs (177 atoms): 451 to 1,170 s each on 4 vCPUs (AMD EPYC, AMD EPYC 9755).", "rough r²SCAN bands, with their saddles and descents, in our DFT code, 8 runs (177 atoms): 677 to 2,592 s each on 4 vCPUs (AMD EPYC).", "r²SCAN saddle search and single point, in our DFT code (177 atoms): 462 s on 8 vCPUs (AMD EPYC 9755).", "single points in HSE06, DD-PBE0, HISS, with the search for lower states, in our DFT code, 2 runs (177 atoms): 1,253 to 1,335 s each on 16 vCPUs (AMD EPYC, AMD EPYC 9755).", "HSE06 saddle search and single point, in our DFT code (177 atoms): 2,173 s on 16 vCPUs (AMD EPYC 9755).", "r²SCAN relaxation and single point, in our DFT code (177 atoms): 281 s on 8 vCPUs (AMD EPYC 9755).", "HSE06 relaxation and single point, in our DFT code (177 atoms): 751 s on 16 vCPUs (AMD EPYC 9755).", "the whole cell's rough r²SCAN force constants, by finite differences, in our DFT code, 2 runs (177 atoms): 14,467 to 15,061 s each on 4 vCPUs (AMD EPYC)."]}